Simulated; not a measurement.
{"property": "how strain changes a point defect's energies", "host": "β-Ga2O3", "formula": "Ga2O3", "defect": "Al on a site of Ga paired with an interstitial O", "symbol": "Al_Ga–O_i", "method": "Plane-wave PAW DFT, in a supercell of 170 sites with one k-point away from Γ, Gaussian smearing of 0.01 eV and no symmetry, at 0 K and without vibrations, dispersion or spin–orbit coupling. Each charge starts from its own lowest site, structure and spin, which a search of many sites, rebonded shapes and random moves had found in r²SCAN and HSE06, without strain and with an older build. HSE06 relaxed the atoms to 0.005 eV/Å without strain, and to 0.01 at each strain of the series. DD-r²SCAN and r²SCAN each moved the atoms again, without strain. Each method has its own lattice and elastic constants, and its cutoff's middle is 510 eV in HSE06, 570 eV in DD-r²SCAN and 570 eV in r²SCAN. DD-r²SCAN is a dielectric-dependent global hybrid on r²SCAN, whose 26.5% of exact exchange is the inverse of r²SCAN's optical permittivity. G₀W₀ gives only the slope of the host's gap, on r²SCAN's orbitals and lattice and among 4×2×2 k-points, and warned that its gap or screening isn't converged. Each relaxed cell was searched for lower electronic states, with an open shell's net spin held. A strained one starts from the unstrained structure and magnetic order, so another form may come lower under strain. Dipoles come from the stress less the perfect supercell's, averaged over the defect's own symmetry. Charged formation energies have Kumagai and Oba's correction, with r²SCAN's static permittivity and its slope in the strain. Their dipoles take the band edge's own slope, in place of the program's estimated offset.", "known_error": "Against measurements, and as a share of their mean size, HSE06 missed the volumes of 12 dopants in Si, Ge, GaAs and diamond by 20% on average, the pressure shifts of 16 levels in Si, Ge, GaAs and InP by 19%, and the traceless dipoles of 6 defects in Si and diamond by 26%, with every clear sign right. Most of those levels' shifts are largely the band's own. No other host was checked, and so no oxide or nitride.", "definitions": "Strain and stress are positive in tension. The conventional cell's a lies along x and its b in the plane of x and y, and tensors are listed as xx, yy, zz, yz, xz and xy. The elastic dipole is minus the formation energy's slope in the strain, with the atoms' chemical potentials fixed. The relaxation volume is that energy's slope in the pressure, where 1 Å³ is 6.24 meV/GPa. It's the crystal's change of volume at a fixed number of sites. An atom's listed neighbours are only its nearest, and may leave out bonds that are over about a tenth longer. A charged defect's values depend on where its electrons go, and have the Fermi level tied to the valence band's top unless they name the conduction band. Where a strain splits either edge, dipoles and slopes take its mean, while the series takes the highest valence state and the lowest conduction one. Under biaxial strain the crystal is a film on the named plane with a free face, and under uniaxial stress a bar along the named direction with free sides, both by linear elasticity. The values hold only for the printed form and its copies under the host's symmetry. Any form on an unlike site or along an unlike bond wasn't strained, though it can lie close in energy and have slopes of the other sign.", "notes": ["By the search it can also take the charge +2, at which it wasn't strained.", "All the methods share a supercell and k-point that needn't have the host's symmetry. Where an unpaired electron has nearly equal orbitals to choose from, that can pick one or turn the dipole.", "At a biaxial strain of -2% in HSE06, the charge -2 may have changed its form, as an atom moved 0.29 Å and its energy is 18 meV higher than the stresses account for.", "At a biaxial strain of +1% in HSE06, the charge -2 may have changed its form, as an atom moved 0.43 Å and its energy is 19 meV lower than the stresses account for.", "At a biaxial strain of +2% in HSE06, the charge -2 may have changed its form, as an atom moved 0.51 Å."], "host_crystal": {"space_group": "C2/m", "a_b_c_Å": {"HSE06": [12.279, 3.042, 5.808], "DD-r²SCAN": [12.163, 3.017, 5.77], "r²SCAN": [12.256, 3.04, 5.809]}, "β_in_HSE06_degrees": 103.8, "volume_per_atom_Å3": {"HSE06": 10.53, "DD-r²SCAN": 10.28, "r²SCAN": 10.51}, "bulk_modulus_GPa": {"HSE06": 181, "DD-r²SCAN": 197, "r²SCAN": 181}, "elastic_constants_in_HSE06_GPa": {"C11": 246, "C12": 127, "C13": 135, "C15": -19, "C22": 357, "C23": 81, "C25": 14, "C33": 358, "C35": 8, "C44": 52, "C46": 18, "C55": 76, "C66": 99}, "band_gap_eV": {"HSE06": 4.19, "DD-r²SCAN": 5.74, "r²SCAN": 3.02}, "gap_under_pressure_meV_per_GPa": {"HSE06": 46.3, "DD-r²SCAN": 44.7, "r²SCAN": 45.0, "G₀W₀": 53.8}, "dipole_to_add_per_unit_charge_for_the_conduction_band_in_HSE06_eV": [8.4, 7.8, 9.0, 0.0, -0.6, 0.0]}, "states": [{"charge": 1, "net_spin_μB": 1, "structure_in_HSE06": {"point_group_within_0.04_Å": "1", "in_words": "One Al has 6 O at 1.84 to 1.98 Å, and lies 0.28 Å from a site of Ga, which in the perfect crystal has 6 neighbours at a mean 2.00 Å. One O has 1 O at 1.29 Å and 2 Ga at 2.06 Å, and lies 0.62 Å from a site of O, which in the perfect crystal has 3 neighbours at a mean 1.91 Å. One O has 1 O at 1.29 Å and 1 Al at 1.91 Å, and lies 0.81 Å from a site of O, which in the perfect crystal has 3 neighbours at a mean 1.91 Å. The host's other largest moves are Ga by 0.53 Å. The largest moments, in μB, are 0.49 on O and 0.40 on O.", "nearest_atoms_Å": ["Al 0.34 -1.06 -1.08", "O -0.04 1.16 0.63", "O -0.27 -0.10 0.45", "O 0.49 -2.38 -2.35", "O 2.13 -0.87 -0.57", "O 0.03 -2.44 0.18", "O -1.56 -0.92 -1.58", "O 0.48 0.59 -2.18", "Ga 0.62 0.72 2.53", "Ga 0.36 2.32 -1.02"]}, "Bader_charges_and_volumes_in_HSE06": "Al +2.59 e and 3.2 Å³; O -0.45 e and 9.9 Å³; O -0.43 e and 9.8 Å³; the perfect host's Ga +2.01 e and 7.7 Å³; the perfect host's O -1.34 e and 12.4 Å³", "elastic_dipole_eV": {"HSE06": [4.9, 8.7, 7.8, 1.9, 1.2, 1.8], "DD-r²SCAN": [5.5, 9.7, 8.0, 2.0, 1.5, 1.9], "r²SCAN": [4.6, 8.6, 7.2, 1.9, 1.4, 1.7]}, "relaxation_volume_Å3": {"HSE06": 6.0, "DD-r²SCAN": 6.0, "r²SCAN": 5.7}, "relaxation_volume_with_the_Fermi_level_at_the_conduction_band_Å3": {"HSE06": 13.4, "DD-r²SCAN": 13.2, "r²SCAN": 12.9}, "slopes_of_the_formation_energy": {"meV_per_%_of_biaxial_strain": {"(0 0 1)": {"HSE06": -91, "DD-r²SCAN": -104, "r²SCAN": -89}}, "meV_per_%_of_strain_under_uniaxial_stress": {"[1 0 0]": {"HSE06": -2, "DD-r²SCAN": -6, "r²SCAN": -2}}}}, {"charge": 0, "net_spin_μB": 0, "structure_in_HSE06": {"point_group_within_0.1_Å": "1", "in_words": "One Al has 6 O at 1.85 to 2.04 Å, and lies 0.18 Å from a site of Ga, which in the perfect crystal has 6 neighbours at a mean 2.00 Å. One O has 1 O at 1.42 Å and 1 Ga at 1.90 Å, and lies 0.86 Å from a site of O, which in the perfect crystal has 3 neighbours at a mean 1.91 Å. One O has 1 O at 1.42 Å, 1 Al at 1.85 Å and 1 Ga at 1.87 Å, and lies 0.64 Å from a site of O, which in the perfect crystal has 3 neighbours at a mean 1.91 Å.", "nearest_atoms_Å": ["Al 0.40 -1.13 -0.93", "O -0.55 1.17 0.38", "O 0.18 -0.04 0.55", "Ga 0.58 0.47 2.30", "O 2.25 -1.04 -0.57", "O 0.09 -2.56 0.27", "O 0.54 -2.48 -2.26", "Ga 0.35 2.20 -0.94", "O -1.46 -1.00 -1.48", "O 0.52 0.49 -2.16"]}, "Bader_charges_and_volumes_in_HSE06": "Al +2.59 e and 3.2 Å³; O -0.69 e and 10.5 Å³; O -0.85 e and 10.3 Å³", "elastic_dipole_eV": {"HSE06": [2.9, 9.3, 5.6, -1.7, -0.1, -3.9], "DD-r²SCAN": [3.2, 10.2, 6.1, -1.7, -0.1, -4.3], "r²SCAN": [3.2, 9.6, 5.7, -1.5, -0.1, -4.1]}, "relaxation_volume_Å3": {"HSE06": 4.9, "DD-r²SCAN": 4.9, "r²SCAN": 5.0}, "slopes_of_the_formation_energy": {"meV_per_%_of_biaxial_strain": {"(0 0 1)": {"HSE06": -88, "DD-r²SCAN": -96, "r²SCAN": -92}}, "meV_per_%_of_strain_under_uniaxial_stress": {"[1 0 0]": {"HSE06": 17, "DD-r²SCAN": 17, "r²SCAN": 15}}}}, {"charge": -2, "net_spin_μB": 0, "structure_in_HSE06": {"point_group_within_0.1_Å": "1", "in_words": "One Al has 6 O at 1.76 to 1.99 Å, and lies 0.19 Å from a site of Ga, which in the perfect crystal has 6 neighbours at a mean 2.00 Å. One O has 3 Ga at 1.87 to 1.92 Å and 1 Ga at 2.20 Å, and lies 0.86 Å from a site of O, which in the perfect crystal has 3 neighbours at a mean 1.91 Å. One O lies between the sites, with 4 Ga at 2.02 to 2.07 Å and 3 O at 2.37 to 2.40 Å. The host's other largest moves are O by 0.43 Å, O by 0.40 Å, Ga by 0.35 Å and Ga by 0.33 Å.", "nearest_atoms_Å": ["Al 1.67 -2.09 -1.62", "O -2.01 1.06 1.13", "O 0.30 1.03 0.49", "O 1.55 -0.77 -0.46", "Ga -1.41 1.05 -0.64", "O 3.54 -2.09 -1.30", "Ga -1.63 2.62 2.17", "Ga -1.64 -0.51 2.17", "O 1.31 -3.51 -0.39", "O 1.77 -3.52 -2.92", "O 1.77 -0.67 -2.98", "O -0.24 -2.05 -2.15", "Ga 1.48 1.02 -1.16", "Ga 1.50 -0.40 1.35", "Ga 1.51 2.47 1.36", "Ga -4.19 1.06 1.46", "O 1.57 2.80 -0.45"]}, "Bader_charges_and_volumes_in_HSE06": "Al +2.59 e and 3.2 Å³; O -1.33 e and 10.4 Å³; O -1.37 e and 11.5 Å³", "elastic_dipole_eV": {"HSE06": [0.2, 12.4, 13.0, -0.2, -11.8, -0.3], "DD-r²SCAN": [0.2, 12.9, 13.4, -0.2, -12.6, -0.3], "r²SCAN": [1.0, 12.8, 12.9, -0.1, -11.4, -0.3]}, "relaxation_volume_Å3": {"HSE06": 6.1, "DD-r²SCAN": 5.7, "r²SCAN": 6.4}, "relaxation_volume_with_the_Fermi_level_at_the_conduction_band_Å3": {"HSE06": -8.7, "DD-r²SCAN": -8.6, "r²SCAN": -8.1}, "slopes_of_the_formation_energy": {"meV_per_%_of_biaxial_strain": {"(0 0 1)": {"HSE06": -32, "DD-r²SCAN": -27, "r²SCAN": -40}}, "meV_per_%_of_strain_under_uniaxial_stress": {"[1 0 0]": {"HSE06": 115, "DD-r²SCAN": 122, "r²SCAN": 110}}}}], "levels": [{"transition": "(+1/0)", "above_the_valence_band_eV": {"HSE06": 1.47, "DD-r²SCAN": 2.1, "r²SCAN": 0.63}, "growth_of_its_distance_from_the_valence_band_meV_per_GPa": {"HSE06": -7, "DD-r²SCAN": -7, "r²SCAN": -4}, "growth_of_its_distance_from_the_conduction_band_meV_per_GPa": {"HSE06": 53, "DD-r²SCAN": 52, "r²SCAN": 49}}, {"transition": "(0/-2)", "above_the_valence_band_eV": {"HSE06": 3.26, "DD-r²SCAN": 3.95, "r²SCAN": 2.29}, "growth_of_its_distance_from_the_valence_band_meV_per_GPa": {"HSE06": 4, "DD-r²SCAN": 3, "r²SCAN": 4}, "growth_of_its_distance_from_the_conduction_band_meV_per_GPa": {"HSE06": 42, "DD-r²SCAN": 42, "r²SCAN": 41}}], "agreement_of_the_methods": "Each of the defect's volumes and slopes has 3 methods. Of the 14 that aren't close to zero, they agree on every sign, and their range is a median 9% of the largest size. They agree on the order of the charges' volumes.", "series_in_HSE06": {"hydrostatic_pressure": {"volume_change_%": [-1.5, 0.0, 1.5], "pressure_GPa": [2.8, 0.0, -2.63], "band_gap_eV": [4.316, 4.19, 4.065], "charge_+1": {"change_in_formation_energy_meV": [104, 0, -102], "the_same_at_the_conduction_band_meV": [230, 0, -227], "mean_distance_from_Al_to_its_6_nearest_O_Å": [1.902, 1.911, 1.92], "mean_distance_from_O_to_its_1_nearest_O_Å": [1.294, 1.295, 1.296]}, "charge_0": {"change_in_formation_energy_meV": [85, 0, -81], "mean_distance_from_Al_to_its_6_nearest_O_Å": [1.909, 1.919, 1.929], "mean_distance_from_O_to_its_1_nearest_O_Å": [1.42, 1.422, 1.424]}, "charge_-2": {"change_in_formation_energy_meV": [102, 0, -103], "mean_distance_from_Al_to_its_5_nearest_O_Å": [1.887, 1.895, 1.904], "mean_distance_from_O_to_its_3_nearest_Ga_Å": [1.895, 1.899, 1.901], "mean_distance_from_O_to_its_4_nearest_Ga_Å": [2.046, 2.05, 2.053]}, "(+1/0)_above_the_valence_band_eV": [1.453, 1.473, 1.494], "(0/-2)_above_the_valence_band_eV": [3.264, 3.255, 3.244]}, "biaxial_strain_on_(0 0 1)": {"strain_%": [-2.0, -1.0, 0.0, 1.0, 2.0], "stress_GPa": [-7.17, -3.62, 0.0, 3.62, 7.17], "volume_change_per_unit_strain": 1.39, "band_gap_eV": [4.386, 4.293, 4.19, 4.038, 3.861], "rise_of_the_valence_top_beyond_its_mean_slope_meV": [-2, -1, 0, 41, 98], "charge_+1": {"change_in_formation_energy_meV": [207, 96, 0, -45, -65], "the_same_at_the_conduction_band_meV": [403, 199, 0, -197, -394], "mean_distance_from_Al_to_its_6_nearest_O_Å": [1.896, 1.903, 1.911, 1.919, 1.927], "mean_distance_from_O_to_its_1_nearest_O_Å": [1.292, 1.294, 1.295, 1.296, 1.297]}, "charge_0": {"change_in_formation_energy_meV": [189, 91, 0, -86, -170], "mean_distance_from_Al_to_its_6_nearest_O_Å": [1.903, 1.911, 1.919, 1.928, 1.936], "mean_distance_from_O_to_its_1_nearest_O_Å": [1.415, 1.418, 1.422, 1.424, 1.426]}, "charge_-2": {"change_in_formation_energy_meV": [73, 36, 0, -171, -443], "mean_distance_from_Al_to_its_5_nearest_O_Å": [1.89, 1.888, 1.895, 1.901, 1.908], "mean_distance_from_O_to_its_3_nearest_Ga_Å": [1.906, 1.897, 1.899, 1.887, 1.89], "mean_distance_from_O_to_its_4_nearest_Ga_Å": [2.108, 2.043, 2.05, 2.121, 2.142]}, "(+1/0)_above_the_valence_band_eV": [1.455, 1.468, 1.473, 1.431, 1.368], "(0/-2)_above_the_valence_band_eV": [3.197, 3.227, 3.255, 3.213, 3.119]}, "uniaxial_stress_along_[1 0 0]": {"strain_%": [-1.0, 0.0, 1.0], "stress_GPa": [-1.6, 0.0, 1.59], "volume_change_per_unit_strain": 0.39, "band_gap_eV": [4.221, 4.19, 4.157], "charge_+1": {"change_in_formation_energy_meV": [3, 0, 0], "the_same_at_the_conduction_band_meV": [34, 0, -33], "mean_distance_from_Al_to_its_6_nearest_O_Å": [1.908, 1.911, 1.914], "mean_distance_from_O_to_its_1_nearest_O_Å": [1.295, 1.295, 1.295]}, "charge_0": {"change_in_formation_energy_meV": [-16, 0, 16], "mean_distance_from_Al_to_its_6_nearest_O_Å": [1.917, 1.919, 1.921], "mean_distance_from_O_to_its_1_nearest_O_Å": [1.421, 1.422, 1.423]}, "charge_-2": {"change_in_formation_energy_meV": [-111, 0, 111], "mean_distance_from_Al_to_its_5_nearest_O_Å": [1.896, 1.895, 1.895], "mean_distance_from_O_to_its_3_nearest_Ga_Å": [1.905, 1.899, 1.889], "mean_distance_from_O_to_its_4_nearest_Ga_Å": [2.044, 2.05, 2.055]}, "(+1/0)_above_the_valence_band_eV": [1.453, 1.473, 1.489], "(0/-2)_above_the_valence_band_eV": [3.208, 3.255, 3.303]}}, "run_times": ["HSE06 relaxation and search for lower states of the perfect supercell, in the DFT code (170 atoms): 29 s on one H200.", "HSE06 relaxation and search for lower states, in the DFT code, 3 runs (171 atoms): 27 to 39 s each on one H200.", "HSE06 relaxations and searches for lower states under strain of the perfect supercell, in the DFT code, 2 runs (170 atoms): 53 to 57 s each on one H200.", "HSE06 relaxations and searches for lower states under strain of the perfect supercell, in the DFT code (170 atoms): 91 s on one H100.", "HSE06 relaxations and searches for lower states under strain, in the DFT code, 3 runs (171 atoms): 176 to 204 s each on one H200.", "HSE06 relaxation and search for lower states, in the DFT code (171 atoms): 32 s on one H100.", "DD-r²SCAN relaxation and search for lower states of the perfect supercell, in the DFT code (170 atoms): 42 s on one H200.", "DD-r²SCAN relaxation and search for lower states, in the DFT code, 3 runs (171 atoms): 38 to 51 s each on one H200.", "r²SCAN relaxation and search for lower states of the perfect supercell, in the DFT code (170 atoms): 139 s on 8 vCPUs (AMD EPYC).", "r²SCAN relaxation and search for lower states, in the DFT code, 3 runs (171 atoms): 136 to 238 s each on 8 vCPUs (AMD EPYC)."]}